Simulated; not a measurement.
{"series": "OH replaced by X (3.7 per nm², or 1/3 for each (1×1) cell of the unreconstructed face), on hydroxylated wurtzite ZnO(0001), with 5.6 bridging OH per nm²", "what_changes": "the halogen X", "about": "These values are gathered from the members' own records, and the series may have further members that aren't given here. A pair of members is compared in the methods that have both. The methods disagree on it if two put it in opposite orders, each by more than any stated margin, and it's otherwise too close to tell if one is within that margin. Signs are counted likewise. A percentage is null where the mean size is within the margin. Agreement between methods doesn't show that they're right.", "quantities": [{"quantity": "the mean energy of OH(surface) + HX(g) → X(surface) + H₂O(g), in eV", "methods_and_checks": ["r²SCAN+rVV10, on the lowest structures that a search on learned potentials and DFT's relaxations found. A mean or a change counts from the starting surface. RPBE, rev-vdW-DF2 and HSE06 are single points on the r²SCAN+rVV10 structures and lattice, and of those only rev-vdW-DF2 has dispersion. The cell keeps the untreated lattice, so a modified layer can be strained. Energies have no zero-point, thermal or spin–orbit terms, and none is a barrier. These values haven't been checked against measurements."], "members": [{"member": "F", "note": "The added atoms lie on the surface, and break none of its back bonds.", "r²SCAN+rVV10": -0.43, "RPBE": -0.47, "rev-vdW-DF2": -0.38, "HSE06": -0.46}, {"member": "Cl", "note": "The added atoms lie on the surface, and break none of its back bonds.", "r²SCAN+rVV10": -1.06, "RPBE": -0.99, "rev-vdW-DF2": -1.01, "HSE06": -1.08}, {"member": "Br", "note": "The added atoms lie on the surface, and break none of its back bonds.", "r²SCAN+rVV10": -1.29, "RPBE": -1.18, "rev-vdW-DF2": -1.23, "HSE06": -1.29}], "agreement": {"margin": 0.03, "all methods": {"on_each_member's_sign": {"agree": 3, "disagree": 0}, "on_each_pair's_order": {"agree": 3, "disagree": 0}}, "RPBE against r²SCAN+rVV10": {"on_each_member's_sign": {"agree": 3, "disagree": 0}, "on_each_pair's_order": {"agree": 3, "disagree": 0}, "mean_difference": 0.0467, "mean_absolute_difference_as_percent_of_the_mean_size": 7.9, "mean_absolute_difference_in_changes_between_members_as_percent_of_their_mean_size": 17.4}, "rev-vdW-DF2 against r²SCAN+rVV10": {"on_each_member's_sign": {"agree": 3, "disagree": 0}, "on_each_pair's_order": {"agree": 3, "disagree": 0}, "mean_difference": 0.0533, "mean_absolute_difference_as_percent_of_the_mean_size": 5.8, "mean_absolute_difference_in_changes_between_members_as_percent_of_their_mean_size": 1.2}, "HSE06 against r²SCAN+rVV10": {"on_each_member's_sign": {"agree": 3, "disagree": 0}, "on_each_pair's_order": {"agree": 3, "disagree": 0}, "mean_difference": -0.0167, "mean_absolute_difference_as_percent_of_the_mean_size": 1.8, "mean_absolute_difference_in_changes_between_members_as_percent_of_their_mean_size": 3.5}}}, {"quantity": "the rise of the vacuum level over the slab's inside, in eV", "methods_and_checks": ["r²SCAN+rVV10, on the lowest structures that a search on learned potentials and DFT's relaxations found. A mean or a change counts from the starting surface. RPBE, rev-vdW-DF2 and HSE06 are single points on the r²SCAN+rVV10 structures and lattice, and of those only rev-vdW-DF2 has dispersion. The cell keeps the untreated lattice, so a modified layer can be strained. Energies have no zero-point, thermal or spin–orbit terms, and none is a barrier. These values haven't been checked against measurements."], "members": [{"member": "F", "r²SCAN+rVV10": 1.71, "RPBE": 1.62, "rev-vdW-DF2": 1.66, "HSE06": 1.77}, {"member": "Cl", "r²SCAN+rVV10": 2.34, "RPBE": 2.25, "rev-vdW-DF2": 2.21, "HSE06": 2.46}, {"member": "Br", "r²SCAN+rVV10": 2.35, "RPBE": 2.24, "rev-vdW-DF2": 2.18, "HSE06": 2.49}], "agreement": {"margin": 0.03, "all methods": {"on_each_member's_sign": {"agree": 3, "disagree": 0}, "on_each_pair's_order": {"agree": 2, "disagree": 0, "too_close_to_tell": 1}}, "RPBE against r²SCAN+rVV10": {"on_each_member's_sign": {"agree": 3, "disagree": 0}, "on_each_pair's_order": {"agree": 2, "disagree": 0, "too_close_to_tell": 1}, "mean_difference": -0.0967, "mean_absolute_difference_as_percent_of_the_mean_size": 4.5, "mean_absolute_difference_in_changes_between_members_as_percent_of_their_mean_size": 3.1}, "rev-vdW-DF2 against r²SCAN+rVV10": {"on_each_member's_sign": {"agree": 3, "disagree": 0}, "on_each_pair's_order": {"agree": 2, "disagree": 0, "too_close_to_tell": 1}, "mean_difference": -0.117, "mean_absolute_difference_as_percent_of_the_mean_size": 5.5, "mean_absolute_difference_in_changes_between_members_as_percent_of_their_mean_size": 18.7}, "HSE06 against r²SCAN+rVV10": {"on_each_member's_sign": {"agree": 3, "disagree": 0}, "on_each_pair's_order": {"agree": 2, "disagree": 0, "too_close_to_tell": 1}, "mean_difference": 0.107, "mean_absolute_difference_as_percent_of_the_mean_size": 5.0, "mean_absolute_difference_in_changes_between_members_as_percent_of_their_mean_size": 12.5}}}, {"quantity": "the energy to take off ZnX₂(g), in eV", "methods_and_checks": ["r²SCAN+rVV10. Each value is one local removal from the lowest structure that a search found, with ligands from within 5 Å. What stays behind was only relaxed, so a value is an upper bound, and can jump by several eV between members with the atom that was within reach and how well its hole heals. All the methods share those structures, so their agreement doesn't make such a jump a trend in etching. None has been checked against a measurement. RPBE, rev-vdW-DF2 and HSE06 are single points on the r²SCAN+rVV10 structures and lattice, and of those only rev-vdW-DF2 has dispersion. The cell keeps the untreated lattice, so a modified layer can be strained. Energies have no zero-point, thermal or spin–orbit terms, and none is a barrier."], "members": [{"member": "F", "note": "Bonds cut: 4 Zn–F and 3 Zn–O. It had 1 of its 2 ligands, and took 1 from other atoms.", "r²SCAN+rVV10": 4.32, "RPBE": 2.69, "rev-vdW-DF2": 3.63, "HSE06": 3.55}, {"member": "Cl", "note": "Bonds cut: 3 Zn–O and 4 Zn–Cl. It had 1 of its 2 ligands, and took 1 from other atoms.", "r²SCAN+rVV10": 4.12, "RPBE": 2.34, "rev-vdW-DF2": 3.56, "HSE06": 3.19}, {"member": "Br", "note": "Bonds cut: 3 Zn–O and 4 Zn–Br. It had 1 of its 2 ligands, and took 1 from other atoms.", "r²SCAN+rVV10": 4.25, "RPBE": 2.37, "rev-vdW-DF2": 3.68, "HSE06": 3.22}], "agreement": {"margin": 0.03, "all methods": {"on_each_member's_sign": {"agree": 3, "disagree": 0}, "on_each_pair's_order": {"agree": 1, "disagree": 1, "too_close_to_tell": 1}}, "RPBE against r²SCAN+rVV10": {"on_each_member's_sign": {"agree": 3, "disagree": 0}, "on_each_pair's_order": {"agree": 2, "disagree": 0, "too_close_to_tell": 1}, "mean_difference": -1.76, "mean_absolute_difference_as_percent_of_the_mean_size": 41.7, "mean_absolute_difference_in_changes_between_members_as_percent_of_their_mean_size": 125.0}, "rev-vdW-DF2 against r²SCAN+rVV10": {"on_each_member's_sign": {"agree": 3, "disagree": 0}, "on_each_pair's_order": {"agree": 2, "disagree": 1}, "mean_difference": -0.607, "mean_absolute_difference_as_percent_of_the_mean_size": 14.3, "mean_absolute_difference_in_changes_between_members_as_percent_of_their_mean_size": 65.0}, "HSE06 against r²SCAN+rVV10": {"on_each_member's_sign": {"agree": 3, "disagree": 0}, "on_each_pair's_order": {"agree": 2, "disagree": 0, "too_close_to_tell": 1}, "mean_difference": -0.91, "mean_absolute_difference_as_percent_of_the_mean_size": 21.5, "mean_absolute_difference_in_changes_between_members_as_percent_of_their_mean_size": 130.0}}}]}